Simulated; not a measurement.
{"formula": "Sr2Te3O8", "space_group": "C2/c", "property": "band gap", "method": {"name": "HSE06, without phonons or spin–orbit coupling, but for the values that name the coupling", "program": "dft", "known_error": "In our tests on crystals other than halides to which it gave 4 to 6 eV, HSE06 missed 14 measured band gaps by 0.4 eV on average, nearly always too narrow, and 28 edges of absorption by as much, either way."}, "notes": ["The change that spin–orbit coupling makes to the gap is from HSE06 made self-consistent with it.", "Coordinates of k are in the reciprocal axes of the conventional cell."], "structure": {"cell": {"a": 14.113, "b": 6.149, "c": 13.058, "beta": 95.86}, "sites": [["Sr", "8f", 0.224, 0.1751, 0.3521], ["Te", "4e", 0, 0.8913, 0.25], ["Te", "8f", 0.1394, 0.1481, 0.0737], ["O", "8f", 0.0568, 0.076, 0.3501], ["O", "8f", 0.1241, 0.0874, 0.6687], ["O", "8f", 0.1951, 0.3312, 0.1753], ["O", "8f", 0.2454, 0.0065, 0.0302]], "relaxed_in": "r²SCAN", "starting_structure": "a guess, made by putting other elements into another crystal's structure, and relaxing or resizing it with learned potentials"}, "values": {"band_gap_eV": 5.03, "gap_type": "direct", "valence_top_at": "zone-boundary point k = (0.5, 0.5, −0.5)", "conduction_bottom_at": "zone-boundary point k = (0.5, 0.5, −0.5)", "least_direct_gap_eV": 5.03, "band_gap_with_spin_orbit_eV": 5.01, "least_direct_gap_with_spin_orbit_eV": 5.01}, "ground_state": {"method": "r²SCAN", "program": "dft", "energy_above_hull_meV_per_atom": 40, "band_gap_eV": 4.18, "band_gap_with_spin_orbit_eV": 4.16, "magnetic_order": "none"}, "run_times": {"this_property": ["HSE06 single point with band energies, 2 runs (26 atoms, 9 k-points): 20 s (bands at 2 k-points) and 29 s (bands at 6 k-points) on 16 vCPUs (AMD EPYC).", "HSE06+SOC single point with band energies (26 atoms, 9 k-points, bands at 2 k-points): 91 s on 32 vCPUs (AMD EPYC).", "Together these used 62 vCPU-minutes."]}}